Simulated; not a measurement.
{"formula": "Ho3NbO7", "space_group": "P-1", "property": "band gap", "method": {"name": "HSE06, without phonons or spin–orbit coupling", "program": "our DFT code"}, "notes": ["Real 4f levels can lie within the gap, and absorb light below it.", "Coordinates of k are in the reciprocal axes of the conventional cell.", "The remaining notes are on the crystal's structure and ground state.", "Ho is calculated as trivalent, with its 4f electrons held in the core, so their moment and levels are left out. Its PAW file is pslibrary's, regenerated with an added f projector that was set by agreement with VASP."], "structure": {"cell": {"a": 6.288, "b": 6.41, "c": 7.5, "alpha": 73.24, "beta": 89.69, "gamma": 82.36}, "sites": [["Ho", "2i", 0.2641, 0.4616, 0.3843], ["Ho", "2i", 0.265, 0.4564, 0.8923], ["Ho", "2i", 0.4539, 0.993, 0.7499], ["Nb", "1a", 0, 0, 0], ["Nb", "1b", 0, 0, 0.5], ["O", "2i", 0.0743, 0.6659, 0.1075], ["O", "2i", 0.0786, 0.6771, 0.55], ["O", "2i", 0.0917, 0.9527, 0.7629], ["O", "2i", 0.2918, 0.0698, 0.0174], ["O", "2i", 0.2929, 0.0728, 0.4488], ["O", "2i", 0.4436, 0.3481, 0.6654], ["O", "2i", 0.4598, 0.3611, 0.1587]], "relaxed_in": "r²SCAN", "starting_structure": "a guess, made by putting other elements into another crystal's structure, and relaxing or resizing it with learned potentials"}, "values": {"band_gap_eV": 4.43, "gap_type": "indirect, but nearly direct", "valence_top_at": "Γ", "conduction_bottom_at": "zone-boundary point k = (0.5, 0, 0)", "least_direct_gap_eV": 4.46, "least_direct_gap_at": "Γ"}, "ground_state": {"method": "r²SCAN", "program": "our DFT code", "energy_above_hull_meV_per_atom": 14, "band_gap_eV": 3.38, "magnetic_order_without_4f_moments": "none"}, "notes_on_the_results": {"on_the_method": {"known_error": "In our tests on 35 oxides of early transition metals to which it gave over 4 eV, HSE06's gap was always wider than the measured one, mostly an edge of absorption, by 1.0 eV on average."}}, "run_times": {"this_property": ["Our DFT code, HSE06 single point with band energies (22 atoms, 18 k-points, bands at 7 k-points): 3.4 min on 16 vCPUs (Intel Xeon)."]}}